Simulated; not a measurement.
{"formula": "Ac5O4(TeO3)2I3", "space_group": "C2/m", "property": "orbital make-up of the electronic states", "method": {"name": "r²SCAN, with Löwdin's projections of the states", "program": "our DFT code", "known_error": "In our tests on 61 crystals, our DFT code and VASP agreed within 0.05 eV on a centre and 1 point on a share nine times in ten, but another choice of orbitals often changes a share by 10 to 60% of itself, and typically moves a centre by 0.1 eV, or by 0.3 for an early metal's d and 0.7 for a metal's p."}, "notes": ["Our DFT code projects the states on free atoms' orbitals, made orthogonal by Löwdin's method, and our own script averages over energy, so counts and shares are approximate.", "A shell's centre is the mean energy of the middle 80% of its filled states, over all its element's atoms, and its marks are the means around their 10% and 90% points. Its count includes its share of the bonds, so a formally empty shell has one too.", "What a shell has below the lowest energy that is counted, as in the 2s bands of N, O and F, is left out, so its count can be short.", "Energies are from the valence-band top, and states are counted down to −12 eV, or −17 for Te 5s. A shell may have gaps between its marks, so its centre is a mean and needn't be a level. Weight in a distant band can pull a mark far out, and the centre too.", "The shares of the highest filled and the lowest empty state are means over any states that are degenerate with them. Those within 0.3 eV can differ, since a flatter band nearby can outweigh that state.", "The rest of the states lies in shells that aren't named, such as most elements' outer s, or in no orbital, as between the atoms. Most metals' empty p shells aren't projected on, so their neighbours' counts and shares take in part of that weight.", "The d shell of Ac is wide enough to take in part of the neighbours' states, so its weight in the filled states can be too high.", "The f shell of Ac is empty in the free atom, so its count is mixed in from other states, and its weight in the filled states depends much on the projection.", "r²SCAN puts the empty f levels of Ac too low, so their share of the lowest empty states can be too high.", "These states are calculated without spin–orbit coupling, which would split I 5p and Te 5p.", "The remaining notes are on the crystal's structure and ground state.", "The gap in r²SCAN is typically 20 to 30% too narrow, by our tests.", "With spin–orbit coupling a gap in r²SCAN is usually too narrow, so it needn't be nearer the real one than the gap without."], "structure": {"cell": {"a": 13.592, "b": 5.957, "c": 11.226, "beta": 95.26}, "sites": [["Ac", "2a", 0, 0, 0], ["Ac", "4i", 0.2986, 0, 0.1017], ["Ac", "4i", 0.3814, 0, 0.7753], ["Te", "4i", 0.0701, 0, 0.6994], ["I", "2d", 0, 0.5, 0.5], ["I", "4i", 0.1912, 0, 0.3786], ["O", "4i", 0.2008, 0, 0.7637], ["O", "8j", 0.0352, 0.2343, 0.8029], ["O", "8j", 0.1498, 0.2535, 0.0568]], "relaxed_in": "r²SCAN", "starting_structure": "a guess, made by putting other elements into another crystal's structure, and relaxing or resizing it with learned potentials"}, "values": {"filled_shells": {"Ac 6d": {"electrons_per_atom": 1.1, "centre_eV": -2.46, "lower_mark_eV": -6.0, "upper_mark_eV": -1.2}, "Ac 5f": {"electrons_per_atom": 0.4, "centre_eV": -1.95, "lower_mark_eV": -6.3, "upper_mark_eV": -0.7}, "Te 5s": {"electrons_per_atom": 1.3, "centre_eV": -8.86, "lower_mark_eV": -11.1, "upper_mark_eV": -2.0}, "Te 5p": {"electrons_per_atom": 2.0, "centre_eV": -4.75, "lower_mark_eV": -5.9, "upper_mark_eV": -2.0}, "I 5p": {"electrons_per_atom": 5.4, "centre_eV": -1.07, "lower_mark_eV": -2.3, "upper_mark_eV": -0.3}, "O 2p": {"electrons_per_atom": 4.8, "centre_eV": -2.41, "lower_mark_eV": -5.0, "upper_mark_eV": -1.0}}, "shares_within_0.3_eV_of_the_valence_band_top_percent": {"I 5p": 88, "O 2p": 6, "Ac 6d": 1, "Te 5s": 1, "Ac 5f": 1, "Te 5p": 1, "the rest": 1}, "shares_within_0.3_eV_of_the_conduction_band_bottom_percent": {"Te 5p": 49, "O 2p": 17, "Ac 6d": 12, "Ac 5f": 3, "I 5p": 1, "the rest": 17}, "shares_of_the_highest_filled_state_percent": {"I 5p": 88, "O 2p": 6, "Te 5s": 2, "Ac 5f": 2, "Ac 6d": 1, "Te 5p": 1, "the rest": 1}, "shares_of_the_lowest_empty_state_percent": {"Te 5p": 50, "O 2p": 16, "Ac 6d": 12, "Ac 5f": 4, "the rest": 17}}, "ground_state": {"method": "r²SCAN", "program": "our DFT code", "energy_above_hull_meV_per_atom": 0, "magnetic_order": "none"}, "run_times": {"this_property": ["Our DFT code, r²SCAN single point with density of states (20 atoms, 75 k-points, 500-point k-mesh for the density of states): 2.6 min on 16 vCPUs (Intel Xeon)."]}}